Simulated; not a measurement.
{"formula": "Cs3Ge2Cl9", "space_group": "P3m1", "property": "Bader charges", "method": {"name": "r²SCAN+rVV10, with Bader's analysis of the density", "program": "our DFT code", "known_error": "In our tests on over 100 crystals, our DFT code's and VASP's mean charges of an element differed by 0.01 e in the median, and by about 0.3 e at most, in perchlorates, where our DFT code's match a calculation with all the electrons."}, "notes": ["Sites are numbered by element in the order of the structure's list, and are given only where an element's atoms differ by 0.05 e or more.", "A Bader charge is not an oxidation state: in a salt it's usually smaller, and in an alloy it also counts how the atoms share the space.", "Our own script averages the atoms' charges, and gives any maximum of the density on a bond between two like atoms of a non-metal or metalloid to those atoms.", "The remaining notes are on the crystal's structure and ground state.", "The gap of a halide in r²SCAN+rVV10 is typically 25 to 35% too narrow, by our tests."], "values": {"mean_charges_e": {"Cs": 0.88, "Ge": 1.52, "Cl": -0.63}, "charges_of_unlike_sites_e": {"Ge1": 1.16, "Ge2": 1.88, "Cl1": -0.63, "Cl2": -0.61, "Cl3": -0.66}, "mean_basin_volumes_Å3": {"Cs": 36.2, "Ge": 13.1, "Cl": 30.5}}, "structure": {"cell": {"a": 7.257, "c": 9.015}, "sites": [["Cs", "1a", 0, 0, 0], ["Cs", "1b", "1/3", "2/3", 0.3307], ["Cs", "1c", "2/3", "1/3", 0.6604], ["Ge", "1a", 0, 0, 0.4647], ["Ge", "1b", "1/3", "2/3", 0.8434], ["Cl", "3d", 0.1829, 0.8171, 0.6903], ["Cl", "3d", 0.4847, 0.5153, 0.9867], ["Cl", "3d", 0.8406, 0.1594, 0.3308]], "relaxed_in": "r²SCAN+rVV10", "starting_structure": "a guess, made by putting other elements into another crystal's structure, and relaxing or resizing it with learned potentials"}, "ground_state": {"method": "r²SCAN+rVV10", "program": "our DFT code", "energy_above_hull_meV_per_atom": 0, "magnetic_order": "none"}, "run_times": {"this_property": ["Our DFT code, r²SCAN+rVV10 single point with Bader charges (14 atoms, 100 k-points): 45 s on 4 vCPUs (Intel Xeon)."]}}